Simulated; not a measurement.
{"series": "Clusters of 2 Au atoms", "what_changes": "the substrate", "about": "These values are gathered from the members' own records, and the series may have further members that aren't given here. A pair of members is compared in the methods that have both. The methods disagree on it if two put it in opposite orders, each by more than any stated margin, and it's otherwise too close to tell if one is within that margin. Signs are counted likewise. A percentage is null where the mean size is within the margin. Agreement between methods doesn't show that they're right.", "quantities": [{"quantity": "binding per atom, against lone adatoms, in eV", "methods_and_checks": ["Slab DFT in our DFT code, on the lowest flat and heaped clusters that a search with learned potentials and DFT found. Each semilocal method relaxed those, and any hybrid's or VASP's values are single points. A positive binding is a gain. One that breaks or much stretches a bond of the slab counts as reacted, and is used only where no other was found, or where most clusters react. A cluster is heaped if an atom sits on top of others, or stands over 1.2 Å above one and clearly further from the slab, so an upright one counts. Any other is called flat, and can be tilted, puckered or even three-dimensional. Either may be a saddle. This method missed our own marks against measurements. In r²SCAN+rVV10, dimers' binding on metals had a median error of 47% (0.09 eV; always guessing the measured median gives 34%), too strong in 6 of 14, with the right sign in 10 of 11 changes over 0.1 eV. Lone atoms' binding, nearly all on metals, had a median error of 26% (0.53 eV; always guessing the measured median gives 15%), too strong in 21 of 26, with the right sign in 48 of 62 changes over 0.1 eV. Whether the flat cluster of six is the lower gave the observed wetting in 50 of 59 pairs, and wrongly said 'wets' in 9 and 'does not wet' in 0, while guessing that metals alone are wetted gets 50. No nitride, silica or passivated face was among these. The search can miss a form's lowest cluster, and the slab, its mesh or a sheet's cell can be too small. A search of twice the effort from another seed, on 25 random pairs whose surface mostly stays intact, ended over 0.1 eV lower for 8 of 129 structures and as much higher for 1 (by at most 1.2 eV, or 11% of that one's binding against free atoms). It found 6 forms that the first hadn't, and missed 3. With a denser mesh (and a metal one layer thicker) or a wider sheet, the binding per atom of 12 clusters of four against free atoms moved by at most 0.09 eV (2%). Heaped less flat moved by at most 0.11 eV (10% of its mean size), but for one case whose new search missed the lowest heap, by 2.0 eV."], "members": [{"member": "4H-SiC(0001), with one H on each top Si atom", "note": "The surface reacts, and a lower structure may well have been missed.", "r²SCAN+rVV10": 1.04, "PBEsol": 1.05, "rev-vdW-DF2": 1.05, "HSE06+D3(BJ)": 1.1}, {"member": "Ag(111)", "r²SCAN+rVV10": 0.07, "RPBE": 0.01, "PBEsol": 0.08}, {"member": "Al(111)", "r²SCAN+rVV10": 0.1, "RPBE": 0.03, "PBEsol": 0.1}, {"member": "Co(0001)", "RPBE": 0.0, "r²SCAN+rVV10": 0.05}, {"member": "Cu(100)", "r²SCAN+rVV10": 0.07, "RPBE": 0.03, "PBEsol": 0.09}, {"member": "Cu(111)", "r²SCAN+rVV10": 0.04, "RPBE": -0.03, "PBEsol": 0.06}, {"member": "Ir(111)", "r²SCAN+rVV10": 0.08, "RPBE": 0.02, "PBEsol": 0.09}, {"member": "Mo(110)", "r²SCAN+rVV10": 0.03, "RPBE": -0.01, "PBEsol": 0.04}, {"member": "Mo(110), with half a layer of O in threefold hollows (2×1)", "r²SCAN+rVV10": 0.1, "RPBE": 0.05, "PBEsol": 0.12}, {"member": "Pt(111)", "note": "Its own record lists doubts.", "r²SCAN+rVV10": 0.08, "RPBE": 0.03, "PBEsol": 0.11}, {"member": "Rh(111)", "note": "Its own record lists doubts.", "PBEsol": 0.1, "r²SCAN+rVV10": 0.09, "RPBE": 0.03}, {"member": "Ru(0001)", "note": "Its own record lists doubts.", "r²SCAN+rVV10": 0.05, "RPBE": -0.01, "PBEsol": 0.06}, {"member": "Ru(0001), with a full layer of H in fcc hollows", "note": "A reacted structure lies 0.6 eV lower in r²SCAN+rVV10. Its own record lists doubts.", "r²SCAN+rVV10": 0.08, "RPBE": 0.32, "PBEsol": 0.07}, {"member": "Ru(0001), with a quarter layer of O in hcp hollows (2×2)", "note": "Its own record lists doubts.", "r²SCAN+rVV10": 0.07, "RPBE": -0.02, "PBEsol": 0.09}, {"member": "Si(100)-(2×1), with one H on each dimer atom", "note": "The surface reacts, and a lower structure may well have been missed.", "r²SCAN+rVV10": 0.39, "PBEsol": 0.59, "rev-vdW-DF2": 0.36, "HSE06+D3(BJ)": 0.5}, {"member": "Si(111), with one CH₃ on each top Si atom", "note": "In r²SCAN+rVV10 the lone adatom has sunk into the surface, while 2 of the 2 atoms of the cluster that the energies use lie over 1.5 Å higher. So its bindings against lone adatoms include the cost of bringing those up, and don't say how atoms bind when they meet on top of the surface. A cluster on top may be only metastable, and bindings can't be compared between metals here. In rev-vdW-DF2 a structure is from another search. Its own record lists doubts.", "r²SCAN+rVV10": 1.0, "PBEsol": 0.47, "rev-vdW-DF2": 1.08, "HSE06+D3(BJ)": 1.03}, {"member": "Si(111), with one H on each top Si atom", "note": "The surface reacts, and a lower structure may well have been missed.", "r²SCAN+rVV10": 0.99, "PBEsol": 0.95, "rev-vdW-DF2": 0.96, "HSE06+D3(BJ)": 1.11}, {"member": "Ta(110)", "r²SCAN+rVV10": -0.04, "RPBE": -0.07, "PBEsol": -0.02}, {"member": "Ti(0001)", "note": "Its own record lists doubts.", "PBEsol": -0.03, "r²SCAN+rVV10": 0.06, "RPBE": -0.02}, {"member": "TiN(111), with a full layer of F in the places of the next N", "note": "Its own record lists doubts.", "r²SCAN+rVV10": 0.97, "RPBE": 0.99, "PBEsol": 1.1}, {"member": "TiN(111), with a full layer of NH in the places of the next N", "note": "Its own record lists doubts.", "r²SCAN+rVV10": 0.32, "RPBE": 0.2, "PBEsol": 0.33}, {"member": "TiN(111), with a full layer of O in the places of the next N", "note": "Its own record lists doubts.", "r²SCAN+rVV10": 1.14, "RPBE": 1.12, "PBEsol": 1.18}, {"member": "W(110)", "r²SCAN+rVV10": 0.03, "RPBE": -0.01, "PBEsol": 0.03}, {"member": "W(110), with half a layer of O in threefold hollows (2×1)", "r²SCAN+rVV10": 0.08, "RPBE": 0.03, "PBEsol": 0.1}, {"member": "a free monolayer of MoS₂, with one top S in 16 missing", "note": "The lone adatom sits in the cell's one vacancy, so a binding against lone adatoms or smaller clusters sets one cluster on one vacancy against parts that each have their own. It's far weaker than the binding of an atom that arrives over the perfect sheet, and a negative value doesn't mean that the atoms repel. Its own record lists doubts.", "r²SCAN+rVV10": -0.42, "PBEsol": -0.38, "rev-vdW-DF2": -0.25, "HSE06+D3(BJ)": -0.67}, {"member": "bare AlN(10-10)", "r²SCAN+rVV10": 0.61, "PBEsol": 0.74, "rev-vdW-DF2": 0.66, "HSE06+D3(BJ)": 0.65}, {"member": "bare CoSi₂(111), ending in a Si–Co–Si trilayer", "r²SCAN+rVV10": -0.34, "RPBE": -0.26}, {"member": "bare GaAs(110)", "r²SCAN+rVV10": 0.48, "PBEsol": 0.55, "rev-vdW-DF2": 0.45, "HSE06+D3(BJ)": 0.5}, {"member": "bare GaN(10-10)", "r²SCAN+rVV10": 0.6, "PBEsol": 0.71, "rev-vdW-DF2": 0.62, "HSE06+D3(BJ)": 0.64}, {"member": "bare Ge(100), with buckled dimers (p(2×2))", "note": "In PBEsol and rev-vdW-DF2 its lone adatom is another, from a wider search. Its own record lists doubts.", "r²SCAN+rVV10": 0.09, "PBEsol": -0.08, "rev-vdW-DF2": -0.03, "HSE06+D3(BJ)": 0.09}, {"member": "bare InP(110)", "note": "Its own record lists doubts.", "r²SCAN+rVV10": 0.55, "PBEsol": 0.58, "rev-vdW-DF2": 0.49, "HSE06+D3(BJ)": 0.6}, {"member": "bare MgO(100)", "r²SCAN+rVV10": 0.88, "PBEsol": 1.03, "rev-vdW-DF2": 0.95, "HSE06+D3(BJ)": 0.89}, {"member": "bare NiAl(110)", "r²SCAN+rVV10": 0.04, "RPBE": 0.01}, {"member": "bare NiSi(010), in the setting Pnma, whose b is the shortest axis", "note": "The surface reacts, and a lower structure may well have been missed.", "r²SCAN+rVV10": -0.01, "RPBE": -0.03}, {"member": "bare RuAl(110)", "note": "In r²SCAN+rVV10 its lone adatom is another, from a wider search. Its own record lists doubts.", "PBEsol": 0.11, "r²SCAN+rVV10": 0.05, "RPBE": 0.03}, {"member": "bare RuO₂(110)", "note": "In RPBE its lone adatom is another, from a wider search. Its own record lists doubts.", "PBEsol": 0.84, "r²SCAN+rVV10": 0.86, "RPBE": 0.59}, {"member": "bare Si(100), with buckled dimers (p(2×2))", "note": "Its own record lists doubts.", "r²SCAN+rVV10": 0.06, "PBEsol": 0.06, "rev-vdW-DF2": 0.05, "HSE06+D3(BJ)": 0.06}, {"member": "bare TaC(100)", "r²SCAN+rVV10": 0.1, "RPBE": 0.04, "PBEsol": 0.1}, {"member": "bare TiC(100)", "r²SCAN+rVV10": 0.32, "RPBE": 0.45, "PBEsol": 0.35}, {"member": "bare TiN(100)", "note": "Its own record lists doubts.", "r²SCAN+rVV10": 0.03, "RPBE": -0.12, "PBEsol": 0.07}, {"member": "bare TiN(111), ending in Ti", "note": "Its own record lists doubts.", "PBEsol": 0.05, "r²SCAN+rVV10": 0.06, "RPBE": -0.01}, {"member": "bare WC(0001), ending in W", "r²SCAN+rVV10": -0.04, "RPBE": -0.06, "PBEsol": 0.01}, {"member": "bare ZrN(100)", "note": "Its own record lists doubts.", "r²SCAN+rVV10": 0.05, "RPBE": -0.07, "PBEsol": 0.04}, {"member": "bare cubic TaN(100), distorted", "note": "Its own record lists doubts.", "PBEsol": 0.16, "r²SCAN+rVV10": 0.12, "RPBE": 0.04}, {"member": "bare monoclinic HfO₂(-111)", "r²SCAN+rVV10": 1.05, "PBEsol": 1.16, "rev-vdW-DF2": 1.1, "HSE06+D3(BJ)": 1.1}, {"member": "bare rutile TiO₂(110)", "r²SCAN+rVV10": 1.29, "PBEsol": 1.39, "rev-vdW-DF2": 1.25, "HSE06+D3(BJ)": 1.27}, {"member": "bare tetragonal W₂N(001), of the β-Mo₂N type", "note": "Its own record lists doubts.", "PBEsol": -0.64, "r²SCAN+rVV10": -0.52, "RPBE": -0.52}, {"member": "bare wurtzite ZnO(10-10)", "r²SCAN+rVV10": 0.88, "PBEsol": 0.99, "rev-vdW-DF2": 0.88, "HSE06+D3(BJ)": 0.91}, {"member": "bare α-Al₂O₃(0001)", "note": "Its flat form's atoms differ in height by 1.1 Å, so that form isn't a level layer.", "r²SCAN+rVV10": 1.07, "PBEsol": 1.22, "rev-vdW-DF2": 1.05, "HSE06+D3(BJ)": 1.18}, {"member": "bare β-Mo₂N(001)", "note": "Its own record lists doubts.", "PBEsol": -0.9, "r²SCAN+rVV10": -0.88, "RPBE": -0.6}, {"member": "bare β-Si₃N₄(0001)", "note": "Its flat form's atoms differ in height by 1.1 Å, so that form isn't a level layer. In PBEsol its lone adatom is another, from a wider search.", "r²SCAN+rVV10": 0.5, "PBEsol": 0.42, "rev-vdW-DF2": 0.5, "HSE06+D3(BJ)": 0.54}, {"member": "bare θ-TaN(0001), ending in Ta", "note": "Its own record lists doubts.", "PBEsol": -0.01, "r²SCAN+rVV10": -0.05, "RPBE": -0.07}, {"member": "graphene", "r²SCAN+rVV10": 1.22, "PBEsol": 1.33, "rev-vdW-DF2": 1.2}, {"member": "hydroxylated monoclinic HfO₂(-111), with 2.3 terminal OH and 2.3 bridging OH per nm²", "r²SCAN+rVV10": 1.25, "PBEsol": 1.36, "rev-vdW-DF2": 1.22, "HSE06+D3(BJ)": 1.24}, {"member": "hydroxylated α-Al₂O₃(0001), with 15.3 bridging OH per nm²", "r²SCAN+rVV10": 1.07, "PBEsol": 1.22, "rev-vdW-DF2": 1.11, "HSE06+D3(BJ)": 1.08}, {"member": "monolayer 1T-HfS₂", "note": "Its own record lists doubts.", "r²SCAN+rVV10": 0.74, "PBEsol": 0.26, "rev-vdW-DF2": 0.68, "HSE06+D3(BJ)": 0.77}, {"member": "monolayer 1T-PtSe₂", "r²SCAN+rVV10": 0.47, "PBEsol": 0.4, "rev-vdW-DF2": 0.4, "HSE06+D3(BJ)": 0.5}, {"member": "monolayer 1T-SnS₂", "note": "Its own record lists doubts.", "r²SCAN+rVV10": 0.47, "PBEsol": 0.25, "rev-vdW-DF2": 0.29, "HSE06+D3(BJ)": 0.49}, {"member": "monolayer MoSe₂", "r²SCAN+rVV10": 0.92, "PBEsol": 0.87, "rev-vdW-DF2": 0.87, "HSE06+D3(BJ)": 0.82}, {"member": "monolayer MoS₂", "r²SCAN+rVV10": 0.96, "PBEsol": 1.03, "rev-vdW-DF2": 0.94, "HSE06+D3(BJ)": 0.91}, {"member": "monolayer MoTe₂", "r²SCAN+rVV10": 0.66, "PBEsol": 0.59, "rev-vdW-DF2": 0.63, "HSE06+D3(BJ)": 0.58}, {"member": "monolayer WSe₂", "r²SCAN+rVV10": 0.99, "PBEsol": 0.94, "rev-vdW-DF2": 0.93, "HSE06+D3(BJ)": 0.88}, {"member": "monolayer WS₂", "r²SCAN+rVV10": 1.01, "PBEsol": 1.08, "rev-vdW-DF2": 1.0, "HSE06+D3(BJ)": 0.96}, {"member": "monolayer h-BN", "r²SCAN+rVV10": 1.26, "PBEsol": 1.41, "rev-vdW-DF2": 1.28, "HSE06+D3(BJ)": 1.24}, {"member": "α-cristobalite SiO₂(101) with 2.4 OSiMe₃ and 2.4 OH per nm²", "note": "Its own record lists doubts.", "r²SCAN+rVV10": 1.45, "PBEsol": 1.64, "rev-vdW-DF2": 1.37, "HSE06+D3(BJ)": 1.31}, {"member": "α-cristobalite SiO₂(101) with 4.9 F per nm²", "r²SCAN+rVV10": 1.24, "PBEsol": 1.39, "rev-vdW-DF2": 1.21, "HSE06+D3(BJ)": 1.1}, {"member": "α-cristobalite SiO₂(101) with 4.9 single silanols per nm²", "note": "Its flat form's atoms differ in height by 1.1 Å, so that form isn't a level layer. Its own record lists doubts.", "r²SCAN+rVV10": 1.37, "PBEsol": 1.46, "rev-vdW-DF2": 1.37, "HSE06+D3(BJ)": 1.34}, {"member": "β-Si₃N₄(10-10) with 4.5 NH₂ and 4.5 NH per nm²", "note": "Its own record lists doubts.", "r²SCAN+rVV10": 1.31, "PBEsol": 1.43, "rev-vdW-DF2": 1.29, "HSE06+D3(BJ)": 1.29}, {"member": "θ-TaN(0001), with a full layer of NH in the places of the next N", "note": "In r²SCAN+rVV10 its lone adatom is another, from a wider search. Its own record lists doubts.", "PBEsol": 0.56, "r²SCAN+rVV10": 0.59, "RPBE": 0.47}], "agreement": {"margin": 0.04, "PBEsol against r²SCAN+rVV10": {"on_each_member's_sign": {"agree": 55, "disagree": 1, "too_close_to_tell": 9}, "on_each_pair's_order": {"agree": 1741, "disagree": 40, "too_close_to_tell": 299}, "mean_difference": 0.0152, "mean_absolute_difference_as_percent_of_the_mean_size": 14.5, "mean_absolute_difference_in_changes_between_members_as_percent_of_their_mean_size": 19.6}, "RPBE against r²SCAN+rVV10": {"on_each_member's_sign": {"agree": 12, "disagree": 1, "too_close_to_tell": 23}, "on_each_pair's_order": {"agree": 378, "disagree": 4, "too_close_to_tell": 248}, "mean_difference": -0.0353, "mean_absolute_difference_as_percent_of_the_mean_size": 36.4, "mean_absolute_difference_in_changes_between_members_as_percent_of_their_mean_size": 28.5}, "rev-vdW-DF2 against r²SCAN+rVV10": {"on_each_member's_sign": {"agree": 32, "disagree": 0, "too_close_to_tell": 1}, "on_each_pair's_order": {"agree": 473, "disagree": 1, "too_close_to_tell": 54}, "mean_difference": -0.0148, "mean_absolute_difference_as_percent_of_the_mean_size": 5.3, "mean_absolute_difference_in_changes_between_members_as_percent_of_their_mean_size": 13.9}, "HSE06+D3(BJ) against r²SCAN+rVV10": {"on_each_member's_sign": {"agree": 32, "disagree": 0}, "on_each_pair's_order": {"agree": 436, "disagree": 3, "too_close_to_tell": 57}, "mean_difference": -0.00687, "mean_absolute_difference_as_percent_of_the_mean_size": 6.7, "mean_absolute_difference_in_changes_between_members_as_percent_of_their_mean_size": 18.0}}}, {"quantity": "energy per atom over the bulk metal, in eV", "methods_and_checks": ["Slab DFT in our DFT code, on the lowest flat and heaped clusters that a search with learned potentials and DFT found. Each semilocal method relaxed those, and any hybrid's or VASP's values are single points. A positive binding is a gain. One that breaks or much stretches a bond of the slab counts as reacted, and is used only where no other was found, or where most clusters react. A cluster is heaped if an atom sits on top of others, or stands over 1.2 Å above one and clearly further from the slab, so an upright one counts. Any other is called flat, and can be tilted, puckered or even three-dimensional. Either may be a saddle. This method missed our own marks against measurements. In r²SCAN+rVV10, dimers' binding on metals had a median error of 47% (0.09 eV; always guessing the measured median gives 34%), too strong in 6 of 14, with the right sign in 10 of 11 changes over 0.1 eV. Lone atoms' binding, nearly all on metals, had a median error of 26% (0.53 eV; always guessing the measured median gives 15%), too strong in 21 of 26, with the right sign in 48 of 62 changes over 0.1 eV. Whether the flat cluster of six is the lower gave the observed wetting in 50 of 59 pairs, and wrongly said 'wets' in 9 and 'does not wet' in 0, while guessing that metals alone are wetted gets 50. No nitride, silica or passivated face was among these. The search can miss a form's lowest cluster, and the slab, its mesh or a sheet's cell can be too small. A search of twice the effort from another seed, on 25 random pairs whose surface mostly stays intact, ended over 0.1 eV lower for 8 of 129 structures and as much higher for 1 (by at most 1.2 eV, or 11% of that one's binding against free atoms). It found 6 forms that the first hadn't, and missed 3. With a denser mesh (and a metal one layer thicker) or a wider sheet, the binding per atom of 12 clusters of four against free atoms moved by at most 0.09 eV (2%). Heaped less flat moved by at most 0.11 eV (10% of its mean size), but for one case whose new search missed the lowest heap, by 2.0 eV."], "members": [{"member": "4H-SiC(0001), with one H on each top Si atom", "note": "The surface reacts, and a lower structure may well have been missed.", "r²SCAN+rVV10": 1.5, "PBEsol": 1.38, "rev-vdW-DF2": 1.29}, {"member": "Ag(111)", "r²SCAN+rVV10": 0.65, "RPBE": 0.32, "PBEsol": 0.67}, {"member": "Al(111)", "r²SCAN+rVV10": 0.02, "RPBE": -0.45, "PBEsol": -0.14}, {"member": "Co(0001)", "RPBE": -0.13, "r²SCAN+rVV10": 0.17}, {"member": "Cu(100)", "r²SCAN+rVV10": -0.03, "RPBE": -0.23, "PBEsol": -0.01}, {"member": "Cu(111)", "r²SCAN+rVV10": 0.32, "RPBE": 0.03, "PBEsol": 0.35}, {"member": "Ir(111)", "r²SCAN+rVV10": 0.29, "RPBE": 0.02, "PBEsol": 0.28}, {"member": "Mo(110)", "r²SCAN+rVV10": -0.36, "RPBE": -0.68, "PBEsol": -0.38}, {"member": "Mo(110), with half a layer of O in threefold hollows (2×1)", "r²SCAN+rVV10": 0.39, "RPBE": 0.18, "PBEsol": 0.37}, {"member": "Pt(111)", "note": "Its own record lists doubts.", "r²SCAN+rVV10": 0.38, "RPBE": 0.11, "PBEsol": 0.4}, {"member": "Rh(111)", "note": "Its own record lists doubts.", "PBEsol": 0.25, "r²SCAN+rVV10": 0.26, "RPBE": -0.02}, {"member": "Ru(0001)", "note": "Its own record lists doubts.", "r²SCAN+rVV10": 0.01, "RPBE": -0.29, "PBEsol": -0.01}, {"member": "Ru(0001), with a full layer of H in fcc hollows", "note": "A reacted structure lies 0.6 eV lower in r²SCAN+rVV10. Its own record lists doubts.", "r²SCAN+rVV10": 1.52, "RPBE": 0.86, "PBEsol": 1.4}, {"member": "Ru(0001), with a quarter layer of O in hcp hollows (2×2)", "note": "Its own record lists doubts.", "r²SCAN+rVV10": 0.53, "RPBE": 0.33, "PBEsol": 0.51}, {"member": "Si(100)-(2×1), with one H on each dimer atom", "note": "The surface reacts, and a lower structure may well have been missed.", "r²SCAN+rVV10": 1.04, "PBEsol": 0.84, "rev-vdW-DF2": 0.86}, {"member": "Si(111), with one CH₃ on each top Si atom", "note": "A cluster on top may be only metastable, and bindings can't be compared between metals here. In rev-vdW-DF2 a structure is from another search. Its own record lists doubts.", "r²SCAN+rVV10": 2.17, "PBEsol": 2.04, "rev-vdW-DF2": 1.86}, {"member": "Si(111), with one H on each top Si atom", "note": "The surface reacts, and a lower structure may well have been missed.", "r²SCAN+rVV10": 1.22, "PBEsol": 1.02, "rev-vdW-DF2": 1.03}, {"member": "Ta(110)", "r²SCAN+rVV10": -0.91, "RPBE": -1.15, "PBEsol": -0.83}, {"member": "Ti(0001)", "note": "Its own record lists doubts.", "PBEsol": -0.93, "r²SCAN+rVV10": -0.67, "RPBE": -1.16}, {"member": "TiN(111), with a full layer of F in the places of the next N", "note": "Its own record lists doubts.", "r²SCAN+rVV10": 2.33, "RPBE": 1.4, "PBEsol": 2.3}, {"member": "TiN(111), with a full layer of NH in the places of the next N", "note": "Its own record lists doubts.", "r²SCAN+rVV10": 1.79, "RPBE": 1.13, "PBEsol": 1.67}, {"member": "TiN(111), with a full layer of O in the places of the next N", "note": "Its own record lists doubts.", "r²SCAN+rVV10": 2.08, "RPBE": 1.29, "PBEsol": 2.02}, {"member": "W(110)", "r²SCAN+rVV10": -0.42, "RPBE": -0.71, "PBEsol": -0.42}, {"member": "W(110), with half a layer of O in threefold hollows (2×1)", "r²SCAN+rVV10": 0.25, "RPBE": 0.06, "PBEsol": 0.24}, {"member": "a free monolayer of MoS₂, with one top S in 16 missing", "note": "Its own record lists doubts.", "r²SCAN+rVV10": 0.98, "PBEsol": 0.89, "rev-vdW-DF2": 0.73}, {"member": "bare AlN(10-10)", "r²SCAN+rVV10": 0.78, "PBEsol": 0.69, "rev-vdW-DF2": 0.57}, {"member": "bare CoSi₂(111), ending in a Si–Co–Si trilayer", "r²SCAN+rVV10": 0.0, "RPBE": -0.2}, {"member": "bare GaAs(110)", "r²SCAN+rVV10": 0.87, "PBEsol": 0.68, "rev-vdW-DF2": 0.68}, {"member": "bare GaN(10-10)", "r²SCAN+rVV10": 0.92, "PBEsol": 0.91, "rev-vdW-DF2": 0.75}, {"member": "bare Ge(100), with buckled dimers (p(2×2))", "note": "In PBEsol and rev-vdW-DF2 its lone adatom is another, from a wider search. Its own record lists doubts.", "r²SCAN+rVV10": 0.59, "PBEsol": 0.66, "rev-vdW-DF2": 0.47}, {"member": "bare InP(110)", "note": "Its own record lists doubts.", "r²SCAN+rVV10": 0.65, "PBEsol": 0.56, "rev-vdW-DF2": 0.52}, {"member": "bare MgO(100)", "r²SCAN+rVV10": 1.6, "PBEsol": 1.53, "rev-vdW-DF2": 1.34}, {"member": "bare NiAl(110)", "r²SCAN+rVV10": 0.13, "RPBE": -0.16}, {"member": "bare NiSi(010), in the setting Pnma, whose b is the shortest axis", "note": "The surface reacts, and a lower structure may well have been missed.", "r²SCAN+rVV10": -0.25, "RPBE": -0.52}, {"member": "bare RuAl(110)", "note": "In r²SCAN+rVV10 its lone adatom is another, from a wider search. Its own record lists doubts.", "PBEsol": 0.01, "r²SCAN+rVV10": 0.1, "RPBE": -0.26}, {"member": "bare RuO₂(110)", "note": "In RPBE its lone adatom is another, from a wider search. Its own record lists doubts.", "PBEsol": 1.02, "r²SCAN+rVV10": 1.08, "RPBE": 0.72}, {"member": "bare Si(100), with buckled dimers (p(2×2))", "note": "Its own record lists doubts.", "r²SCAN+rVV10": 0.01, "PBEsol": 0.08, "rev-vdW-DF2": -0.02}, {"member": "bare TaC(100)", "r²SCAN+rVV10": 0.8, "RPBE": 0.35, "PBEsol": 0.81}, {"member": "bare TiC(100)", "r²SCAN+rVV10": 1.06, "RPBE": 0.48, "PBEsol": 0.95}, {"member": "bare TiN(100)", "note": "Its own record lists doubts.", "r²SCAN+rVV10": 0.95, "RPBE": 0.51, "PBEsol": 1.08}, {"member": "bare TiN(111), ending in Ti", "note": "Its own record lists doubts.", "PBEsol": -0.84, "r²SCAN+rVV10": -0.78, "RPBE": -1.12}, {"member": "bare WC(0001), ending in W", "r²SCAN+rVV10": -0.3, "RPBE": -0.52, "PBEsol": -0.32}, {"member": "bare ZrN(100)", "note": "Its own record lists doubts.", "r²SCAN+rVV10": 0.26, "RPBE": -0.11, "PBEsol": 0.47}, {"member": "bare cubic TaN(100), distorted", "note": "Its own record lists doubts.", "PBEsol": 0.51, "r²SCAN+rVV10": 0.43, "RPBE": 0.07}, {"member": "bare monoclinic HfO₂(-111)", "r²SCAN+rVV10": 1.28, "PBEsol": 1.33, "rev-vdW-DF2": 1.13}, {"member": "bare rutile TiO₂(110)", "r²SCAN+rVV10": 1.49, "PBEsol": 1.52, "rev-vdW-DF2": 1.36}, {"member": "bare tetragonal W₂N(001), of the β-Mo₂N type", "note": "Its own record lists doubts.", "PBEsol": 0.17, "r²SCAN+rVV10": 0.11, "RPBE": -0.13}, {"member": "bare wurtzite ZnO(10-10)", "r²SCAN+rVV10": 1.17, "PBEsol": 1.21, "rev-vdW-DF2": 1.02}, {"member": "bare α-Al₂O₃(0001)", "note": "Its flat form's atoms differ in height by 1.1 Å, so that form isn't a level layer.", "r²SCAN+rVV10": 1.52, "PBEsol": 1.5, "rev-vdW-DF2": 1.3}, {"member": "bare β-Mo₂N(001)", "note": "Its own record lists doubts.", "PBEsol": 0.66, "r²SCAN+rVV10": 0.72, "RPBE": 0.15}, {"member": "bare β-Si₃N₄(0001)", "note": "Its flat form's atoms differ in height by 1.1 Å, so that form isn't a level layer. In PBEsol its lone adatom is another, from a wider search.", "r²SCAN+rVV10": 0.53, "PBEsol": 0.46, "rev-vdW-DF2": 0.4}, {"member": "bare θ-TaN(0001), ending in Ta", "note": "Its own record lists doubts.", "PBEsol": -0.86, "r²SCAN+rVV10": -0.86, "RPBE": -1.09}, {"member": "graphene", "r²SCAN+rVV10": 2.1, "PBEsol": 1.99, "rev-vdW-DF2": 1.78}, {"member": "hydroxylated monoclinic HfO₂(-111), with 2.3 terminal OH and 2.3 bridging OH per nm²", "r²SCAN+rVV10": 1.29, "PBEsol": 1.35, "rev-vdW-DF2": 1.17}, {"member": "hydroxylated α-Al₂O₃(0001), with 15.3 bridging OH per nm²", "r²SCAN+rVV10": 1.73, "PBEsol": 1.67, "rev-vdW-DF2": 1.45}, {"member": "monolayer 1T-HfS₂", "note": "Its own record lists doubts.", "r²SCAN+rVV10": 1.84, "PBEsol": 1.68, "rev-vdW-DF2": 1.53}, {"member": "monolayer 1T-PtSe₂", "r²SCAN+rVV10": 1.8, "PBEsol": 1.64, "rev-vdW-DF2": 1.5}, {"member": "monolayer 1T-SnS₂", "note": "Its own record lists doubts.", "r²SCAN+rVV10": 1.82, "PBEsol": 1.6, "rev-vdW-DF2": 1.49}, {"member": "monolayer MoSe₂", "r²SCAN+rVV10": 1.86, "PBEsol": 1.76, "rev-vdW-DF2": 1.56}, {"member": "monolayer MoS₂", "r²SCAN+rVV10": 1.82, "PBEsol": 1.72, "rev-vdW-DF2": 1.52}, {"member": "monolayer MoTe₂", "r²SCAN+rVV10": 1.77, "PBEsol": 1.65, "rev-vdW-DF2": 1.47}, {"member": "monolayer WSe₂", "r²SCAN+rVV10": 1.88, "PBEsol": 1.78, "rev-vdW-DF2": 1.58}, {"member": "monolayer WS₂", "r²SCAN+rVV10": 1.84, "PBEsol": 1.74, "rev-vdW-DF2": 1.55}, {"member": "monolayer h-BN", "r²SCAN+rVV10": 2.02, "PBEsol": 1.92, "rev-vdW-DF2": 1.71}, {"member": "α-cristobalite SiO₂(101) with 2.4 OSiMe₃ and 2.4 OH per nm²", "note": "Its own record lists doubts.", "r²SCAN+rVV10": 1.69, "PBEsol": 1.67, "rev-vdW-DF2": 1.54}, {"member": "α-cristobalite SiO₂(101) with 4.9 F per nm²", "r²SCAN+rVV10": 2.23, "PBEsol": 2.24, "rev-vdW-DF2": 1.97}, {"member": "α-cristobalite SiO₂(101) with 4.9 single silanols per nm²", "note": "Its flat form's atoms differ in height by 1.1 Å, so that form isn't a level layer. Its own record lists doubts.", "r²SCAN+rVV10": 1.9, "PBEsol": 1.82, "rev-vdW-DF2": 1.63}, {"member": "β-Si₃N₄(10-10) with 4.5 NH₂ and 4.5 NH per nm²", "note": "Its own record lists doubts.", "r²SCAN+rVV10": 1.13, "PBEsol": 1.09, "rev-vdW-DF2": 0.92}, {"member": "θ-TaN(0001), with a full layer of NH in the places of the next N", "note": "In r²SCAN+rVV10 its lone adatom is another, from a wider search. Its own record lists doubts.", "PBEsol": 1.81, "r²SCAN+rVV10": 1.87, "RPBE": 1.22}], "agreement": {"margin": 0.04, "PBEsol against r²SCAN+rVV10": {"on_each_member's_sign": {"agree": 60, "disagree": 0, "too_close_to_tell": 5}, "on_each_pair's_order": {"agree": 1956, "disagree": 22, "too_close_to_tell": 102}, "mean_difference": -0.0474, "mean_absolute_difference_as_percent_of_the_mean_size": 7.3, "mean_absolute_difference_in_changes_between_members_as_percent_of_their_mean_size": 9.9}, "RPBE against r²SCAN+rVV10": {"on_each_member's_sign": {"agree": 24, "disagree": 5, "too_close_to_tell": 7}, "on_each_pair's_order": {"agree": 584, "disagree": 5, "too_close_to_tell": 41}, "mean_difference": -0.378, "mean_absolute_difference_as_percent_of_the_mean_size": 59.0, "mean_absolute_difference_in_changes_between_members_as_percent_of_their_mean_size": 21.5}, "rev-vdW-DF2 against r²SCAN+rVV10": {"on_each_member's_sign": {"agree": 32, "disagree": 0, "too_close_to_tell": 1}, "on_each_pair's_order": {"agree": 487, "disagree": 2, "too_close_to_tell": 39}, "mean_difference": -0.224, "mean_absolute_difference_as_percent_of_the_mean_size": 15.7, "mean_absolute_difference_in_changes_between_members_as_percent_of_their_mean_size": 14.5}}}, {"quantity": "heaped less flat, for the whole cluster (positive if flat is lower), in eV", "methods_and_checks": ["Slab DFT in our DFT code, on the lowest flat and heaped clusters that a search with learned potentials and DFT found. Each semilocal method relaxed those, and any hybrid's or VASP's values are single points. A positive binding is a gain. One that breaks or much stretches a bond of the slab counts as reacted, and is used only where no other was found, or where most clusters react. A cluster is heaped if an atom sits on top of others, or stands over 1.2 Å above one and clearly further from the slab, so an upright one counts. Any other is called flat, and can be tilted, puckered or even three-dimensional. Either may be a saddle. This method missed our own marks against measurements. In r²SCAN+rVV10, dimers' binding on metals had a median error of 47% (0.09 eV; always guessing the measured median gives 34%), too strong in 6 of 14, with the right sign in 10 of 11 changes over 0.1 eV. Lone atoms' binding, nearly all on metals, had a median error of 26% (0.53 eV; always guessing the measured median gives 15%), too strong in 21 of 26, with the right sign in 48 of 62 changes over 0.1 eV. Whether the flat cluster of six is the lower gave the observed wetting in 50 of 59 pairs, and wrongly said 'wets' in 9 and 'does not wet' in 0, while guessing that metals alone are wetted gets 50. No nitride, silica or passivated face was among these. The search can miss a form's lowest cluster, and the slab, its mesh or a sheet's cell can be too small. A search of twice the effort from another seed, on 25 random pairs whose surface mostly stays intact, ended over 0.1 eV lower for 8 of 129 structures and as much higher for 1 (by at most 1.2 eV, or 11% of that one's binding against free atoms). It found 6 forms that the first hadn't, and missed 3. With a denser mesh (and a metal one layer thicker) or a wider sheet, the binding per atom of 12 clusters of four against free atoms moved by at most 0.09 eV (2%). Heaped less flat moved by at most 0.11 eV (10% of its mean size), but for one case whose new search missed the lowest heap, by 2.0 eV."], "members": [{"member": "Ag(111)", "r²SCAN+rVV10": 1.38, "RPBE": 0.72, "PBEsol": 1.26}, {"member": "Al(111)", "r²SCAN+rVV10": 1.64, "RPBE": 1.19, "PBEsol": 1.71}, {"member": "Co(0001)", "RPBE": 1.1, "r²SCAN+rVV10": 1.8}, {"member": "Cu(100)", "r²SCAN+rVV10": 1.9, "RPBE": 1.16, "PBEsol": 1.81}, {"member": "Cu(111)", "r²SCAN+rVV10": 1.69, "RPBE": 0.99, "PBEsol": 1.55}, {"member": "Ir(111)", "r²SCAN+rVV10": 1.57, "RPBE": 0.9, "PBEsol": 1.48}, {"member": "Mo(110)", "r²SCAN+rVV10": 2.16, "RPBE": 1.57, "PBEsol": 2.09}, {"member": "Mo(110), with half a layer of O in threefold hollows (2×1)", "r²SCAN+rVV10": 1.48, "RPBE": 0.79, "PBEsol": 1.41}, {"member": "Pt(111)", "note": "Its own record lists doubts.", "r²SCAN+rVV10": 1.58, "RPBE": 0.91, "PBEsol": 1.44}, {"member": "Rh(111)", "note": "Its own record lists doubts.", "PBEsol": 1.61, "r²SCAN+rVV10": 1.72, "RPBE": 1.04}, {"member": "Ru(0001)", "note": "Its own record lists doubts.", "r²SCAN+rVV10": 1.98, "RPBE": 1.32, "PBEsol": 1.89}, {"member": "Ru(0001), with a quarter layer of O in hcp hollows (2×2)", "note": "Its own record lists doubts.", "r²SCAN+rVV10": 1.27, "RPBE": 0.48, "PBEsol": 1.19}, {"member": "TiN(111), with a full layer of F in the places of the next N", "note": "Its own record lists doubts.", "r²SCAN+rVV10": -0.1, "RPBE": -0.01}, {"member": "TiN(111), with a full layer of NH in the places of the next N", "note": "Its own record lists doubts.", "r²SCAN+rVV10": -0.26, "RPBE": -0.1, "PBEsol": -0.44}, {"member": "W(110)", "r²SCAN+rVV10": 2.14, "RPBE": 1.54, "PBEsol": 2.05}, {"member": "W(110), with half a layer of O in threefold hollows (2×1)", "r²SCAN+rVV10": 1.51, "RPBE": 0.82, "PBEsol": 1.43}, {"member": "bare AlN(10-10)", "r²SCAN+rVV10": 0.93, "PBEsol": 0.96, "rev-vdW-DF2": 0.83, "HSE06+D3(BJ)": 0.91}, {"member": "bare CoSi₂(111), ending in a Si–Co–Si trilayer", "r²SCAN+rVV10": 1.98, "RPBE": 1.1}, {"member": "bare GaN(10-10)", "r²SCAN+rVV10": 0.84, "PBEsol": 0.75, "rev-vdW-DF2": 0.71, "HSE06+D3(BJ)": 0.72}, {"member": "bare Ge(100), with buckled dimers (p(2×2))", "note": "In PBEsol and rev-vdW-DF2 its lone adatom is another, from a wider search. Its own record lists doubts.", "r²SCAN+rVV10": 1.91, "PBEsol": 1.54, "rev-vdW-DF2": 1.59, "HSE06+D3(BJ)": 1.64}, {"member": "bare InP(110)", "note": "Its own record lists doubts.", "r²SCAN+rVV10": 1.69, "PBEsol": 1.63, "HSE06+D3(BJ)": 1.69}, {"member": "bare NiAl(110)", "r²SCAN+rVV10": 1.72, "RPBE": 1.03}, {"member": "bare RuAl(110)", "note": "In r²SCAN+rVV10 its lone adatom is another, from a wider search. Its own record lists doubts.", "PBEsol": 1.71, "r²SCAN+rVV10": 1.75, "RPBE": 1.14}, {"member": "bare RuO₂(110)", "note": "In RPBE its lone adatom is another, from a wider search. Its own record lists doubts.", "PBEsol": 1.42, "r²SCAN+rVV10": 1.32, "RPBE": 0.86}, {"member": "bare TaC(100)", "r²SCAN+rVV10": 0.66, "RPBE": 0.32, "PBEsol": 0.43}, {"member": "bare TiC(100)", "r²SCAN+rVV10": 0.12, "RPBE": -0.37, "PBEsol": 0.18}, {"member": "bare TiN(100)", "note": "Its own record lists doubts.", "r²SCAN+rVV10": 0.81, "RPBE": 0.43, "PBEsol": 0.42}, {"member": "bare TiN(111), ending in Ti", "note": "Its own record lists doubts.", "PBEsol": 2.65, "r²SCAN+rVV10": 2.63, "RPBE": 2.06}, {"member": "bare WC(0001), ending in W", "r²SCAN+rVV10": 1.91, "RPBE": 1.16, "PBEsol": 1.8}, {"member": "bare ZrN(100)", "note": "Its own record lists doubts.", "r²SCAN+rVV10": 1.72, "RPBE": 1.26, "PBEsol": 1.19}, {"member": "bare cubic TaN(100), distorted", "note": "Its own record lists doubts.", "PBEsol": 1.35, "RPBE": 0.86}, {"member": "bare monoclinic HfO₂(-111)", "r²SCAN+rVV10": 0.79, "PBEsol": 0.57, "rev-vdW-DF2": 0.59, "HSE06+D3(BJ)": 0.67}, {"member": "bare rutile TiO₂(110)", "r²SCAN+rVV10": 0.82, "PBEsol": 0.72, "rev-vdW-DF2": 0.61, "HSE06+D3(BJ)": 0.73}, {"member": "bare wurtzite ZnO(10-10)", "r²SCAN+rVV10": 0.91, "PBEsol": 0.78, "rev-vdW-DF2": 0.73, "HSE06+D3(BJ)": 0.73}, {"member": "bare α-Al₂O₃(0001)", "note": "Its flat form's atoms differ in height by 1.1 Å, so that form isn't a level layer.", "r²SCAN+rVV10": 0.36, "PBEsol": 0.35, "rev-vdW-DF2": 0.26, "HSE06+D3(BJ)": 0.51}, {"member": "bare β-Si₃N₄(0001)", "note": "Its flat form's atoms differ in height by 1.1 Å, so that form isn't a level layer. In PBEsol its lone adatom is another, from a wider search.", "r²SCAN+rVV10": 0.82, "PBEsol": 0.85, "rev-vdW-DF2": 0.68, "HSE06+D3(BJ)": 0.76}, {"member": "bare θ-TaN(0001), ending in Ta", "note": "Its own record lists doubts.", "PBEsol": 2.52, "r²SCAN+rVV10": 2.62, "RPBE": 1.93}, {"member": "hydroxylated monoclinic HfO₂(-111), with 2.3 terminal OH and 2.3 bridging OH per nm²", "r²SCAN+rVV10": 0.68, "PBEsol": 0.54, "rev-vdW-DF2": 0.49, "HSE06+D3(BJ)": 0.59}, {"member": "monolayer 1T-HfS₂", "note": "Its own record lists doubts.", "r²SCAN+rVV10": -0.18, "PBEsol": 0.02, "rev-vdW-DF2": -0.22, "HSE06+D3(BJ)": -0.16}, {"member": "monolayer 1T-PtSe₂", "r²SCAN+rVV10": 0.01, "PBEsol": 0.11, "rev-vdW-DF2": -0.04, "HSE06+D3(BJ)": 0.02}, {"member": "monolayer 1T-SnS₂", "note": "Its own record lists doubts.", "r²SCAN+rVV10": -0.08, "PBEsol": 0.16, "rev-vdW-DF2": -0.01, "HSE06+D3(BJ)": -0.1}, {"member": "monolayer MoSe₂", "r²SCAN+rVV10": -0.28, "PBEsol": -0.23, "rev-vdW-DF2": -0.3, "HSE06+D3(BJ)": -0.16}, {"member": "monolayer MoS₂", "r²SCAN+rVV10": -0.41, "PBEsol": -0.37, "rev-vdW-DF2": -0.42, "HSE06+D3(BJ)": -0.32}, {"member": "monolayer MoTe₂", "r²SCAN+rVV10": -0.09, "PBEsol": 0.03, "rev-vdW-DF2": -0.12, "HSE06+D3(BJ)": 0.03}, {"member": "monolayer WSe₂", "r²SCAN+rVV10": -0.35, "PBEsol": -0.31, "rev-vdW-DF2": -0.36, "HSE06+D3(BJ)": -0.22}, {"member": "monolayer WS₂", "r²SCAN+rVV10": -0.67, "PBEsol": -0.68, "HSE06+D3(BJ)": -0.54}, {"member": "monolayer h-BN", "r²SCAN+rVV10": -0.64, "rev-vdW-DF2": -0.6, "HSE06+D3(BJ)": -0.49}, {"member": "α-cristobalite SiO₂(101) with 2.4 OSiMe₃ and 2.4 OH per nm²", "note": "Its own record lists doubts.", "r²SCAN+rVV10": 0.42, "PBEsol": 0.56, "rev-vdW-DF2": 0.27, "HSE06+D3(BJ)": 0.29}, {"member": "α-cristobalite SiO₂(101) with 4.9 F per nm²", "r²SCAN+rVV10": -0.1, "PBEsol": -0.13, "rev-vdW-DF2": -0.08, "HSE06+D3(BJ)": -0.06}, {"member": "α-cristobalite SiO₂(101) with 4.9 single silanols per nm²", "note": "Its flat form's atoms differ in height by 1.1 Å, so that form isn't a level layer. Its own record lists doubts.", "r²SCAN+rVV10": -0.16, "PBEsol": -0.31, "rev-vdW-DF2": -0.18, "HSE06+D3(BJ)": -0.12}, {"member": "β-Si₃N₄(10-10) with 4.5 NH₂ and 4.5 NH per nm²", "note": "Its own record lists doubts.", "r²SCAN+rVV10": 0.8, "PBEsol": 0.81, "rev-vdW-DF2": 0.7, "HSE06+D3(BJ)": 0.68}, {"member": "θ-TaN(0001), with a full layer of NH in the places of the next N", "note": "In r²SCAN+rVV10 its lone adatom is another, from a wider search. Its own record lists doubts.", "PBEsol": -0.38, "r²SCAN+rVV10": -0.36, "RPBE": -0.1}], "agreement": {"margin": 0.05, "PBEsol against r²SCAN+rVV10": {"on_each_member's_sign": {"agree": 42, "disagree": 1, "too_close_to_tell": 3}, "on_each_pair's_order": {"agree": 952, "disagree": 22, "too_close_to_tell": 61}, "mean_difference": -0.0615, "mean_absolute_difference_as_percent_of_the_mean_size": 10.8, "mean_absolute_difference_in_changes_between_members_as_percent_of_their_mean_size": 14.8}, "RPBE against r²SCAN+rVV10": {"on_each_member's_sign": {"agree": 26, "disagree": 1, "too_close_to_tell": 1}, "on_each_pair's_order": {"agree": 333, "disagree": 15, "too_close_to_tell": 30}, "mean_difference": -0.539, "mean_absolute_difference_as_percent_of_the_mean_size": 38.6, "mean_absolute_difference_in_changes_between_members_as_percent_of_their_mean_size": 32.4}, "HSE06+D3(BJ) against r²SCAN+rVV10": {"on_each_member's_sign": {"agree": 21, "disagree": 0, "too_close_to_tell": 2}, "on_each_pair's_order": {"agree": 227, "disagree": 1, "too_close_to_tell": 25}, "mean_difference": -0.00957, "mean_absolute_difference_as_percent_of_the_mean_size": 15.9, "mean_absolute_difference_in_changes_between_members_as_percent_of_their_mean_size": 17.1}, "rev-vdW-DF2 against r²SCAN+rVV10": {"on_each_member's_sign": {"agree": 19, "disagree": 0, "too_close_to_tell": 2}, "on_each_pair's_order": {"agree": 189, "disagree": 0, "too_close_to_tell": 21}, "mean_difference": -0.089, "mean_absolute_difference_as_percent_of_the_mean_size": 18.4, "mean_absolute_difference_in_changes_between_members_as_percent_of_their_mean_size": 15.8}}}]}